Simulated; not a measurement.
{"series": "Selective deposition: TiCl₄ [titanium tetrachloride] on a layer of each inhibitor on amorphous Si₃N₄ with 4.3 NH₂ and 4.3 NH per nm²", "what_changes": "the inhibitor", "about": "These values are gathered from the members' own records, and the series may have further members that aren't given here. A pair of members is compared in the methods that have both. The methods disagree on it if two put it in opposite orders, each by more than any stated margin, and it's otherwise too close to tell if one is within that margin. Signs are counted likewise. A percentage is null where the mean size is within the margin. Agreement between methods doesn't show that they're right.", "quantities": [{"quantity": "the whole precursor's adsorption energy on the layer with one molecule missing, in eV", "methods_and_checks": ["Plane-wave PAW DFT on slabs in the DFT code. Learned potentials proposed the structures, r²SCAN+rVV10 converged them, and any other method is a single point on those. Energies have no zero-point terms. Each member has the fastest of its searched reactions, by transition-state theory at 250 °C and 10 Pa, so the sort can change along the series. A product can fall back until its by-product leaves, or until a further step uses it up, which is assumed to take a second. An H atom that splits off an arriving molecule on a metal is assumed not to return. The layer is one packing in a small periodic cell, on an ideal slab, and a missing molecule repeats in every cell. A real layer has a range of gaps, and boundaries and dirt, and can spread aside to make room. A co-reactant can also change it, as by hydrolysing a silane's remaining ligands. So these numbers don't say whether a real film grows. No barrier in a layer has been checked against a measurement. Forty cases on layers were searched again, from another seed and with twice the effort. In r²SCAN+rVV10, 76 bound states moved by 0.06 eV on average (5% of the binding), and three were lower by 0.2 to 0.9 eV. 126 reactions' tops moved by 0.15 eV (13% of their mean distance from the gas's level): 12 were lower by 0.2 to 1.3 eV, and 14 higher by 0.2 to 1.0. So the fastest rate at 250 °C moved over a hundredfold on 17 of 75 faces. Both searches share their potentials and their rules for sites, and can miss the same path. These are calculated steps on ideal slabs, and no forecast of whether or where a film grows, even where the methods agree. A rule that we built on such steps called 22 of 50 published cases of selective deposition rightly (44%), where always saying “no selectivity” gets 25."], "members": [{"member": "AcOH [acetic acid]", "r²SCAN+rVV10": -1.43, "rev-vdW-DF2": -1.14, "optB88-vdW": -1.4, "HSE06-D3(BJ)": -1.53, "ωB97M-V": -1.52}, {"member": "Hacac [acetylacetone (enol)]", "r²SCAN+rVV10": -1.12, "rev-vdW-DF2": -0.94, "optB88-vdW": -1.14, "HSE06-D3(BJ)": -1.09, "ωB97M-V": -1.06}], "agreement": {"margin": 0.1, "all methods": {"on_each_member's_sign": {"agree": 2, "disagree": 0}, "on_each_pair's_order": {"agree": 1, "disagree": 0}}, "rev-vdW-DF2 against r²SCAN+rVV10": {"on_each_member's_sign": {"agree": 2, "disagree": 0}, "on_each_pair's_order": {"agree": 1, "disagree": 0}, "mean_difference": 0.235, "mean_absolute_difference_as_percent_of_the_mean_size": 18.4, "mean_absolute_difference_in_changes_between_members_as_percent_of_their_mean_size": 35.5}, "optB88-vdW against r²SCAN+rVV10": {"on_each_member's_sign": {"agree": 2, "disagree": 0}, "on_each_pair's_order": {"agree": 1, "disagree": 0}, "mean_difference": 0.005, "mean_absolute_difference_as_percent_of_the_mean_size": 2.0, "mean_absolute_difference_in_changes_between_members_as_percent_of_their_mean_size": 16.1}, "HSE06-D3(BJ) against r²SCAN+rVV10": {"on_each_member's_sign": {"agree": 2, "disagree": 0}, "on_each_pair's_order": {"agree": 1, "disagree": 0}, "mean_difference": -0.035, "mean_absolute_difference_as_percent_of_the_mean_size": 5.1, "mean_absolute_difference_in_changes_between_members_as_percent_of_their_mean_size": 41.9}, "ωB97M-V against r²SCAN+rVV10": {"on_each_member's_sign": {"agree": 2, "disagree": 0}, "on_each_pair's_order": {"agree": 1, "disagree": 0}, "mean_difference": -0.015, "mean_absolute_difference_as_percent_of_the_mean_size": 5.9, "mean_absolute_difference_in_changes_between_members_as_percent_of_their_mean_size": 48.4}}}, {"quantity": "the energy of the fastest reaction's top on the layer with one molecule missing, from the reactants, in eV", "methods_and_checks": ["Plane-wave PAW DFT on slabs in the DFT code. Learned potentials proposed the structures, r²SCAN+rVV10 converged them, and any other method is a single point on those. Energies have no zero-point terms. Each member has the fastest of its searched reactions, by transition-state theory at 250 °C and 10 Pa, so the sort can change along the series. A product can fall back until its by-product leaves, or until a further step uses it up, which is assumed to take a second. An H atom that splits off an arriving molecule on a metal is assumed not to return. The layer is one packing in a small periodic cell, on an ideal slab, and a missing molecule repeats in every cell. A real layer has a range of gaps, and boundaries and dirt, and can spread aside to make room. A co-reactant can also change it, as by hydrolysing a silane's remaining ligands. So these numbers don't say whether a real film grows. No barrier in a layer has been checked against a measurement. Forty cases on layers were searched again, from another seed and with twice the effort. In r²SCAN+rVV10, 76 bound states moved by 0.06 eV on average (5% of the binding), and three were lower by 0.2 to 0.9 eV. 126 reactions' tops moved by 0.15 eV (13% of their mean distance from the gas's level): 12 were lower by 0.2 to 1.3 eV, and 14 higher by 0.2 to 1.0. So the fastest rate at 250 °C moved over a hundredfold on 17 of 75 faces. Both searches share their potentials and their rules for sites, and can miss the same path. These are calculated steps on ideal slabs, and no forecast of whether or where a film grows, even where the methods agree. A rule that we built on such steps called 22 of 50 published cases of selective deposition rightly (44%), where always saying “no selectivity” gets 25."], "members": [{"member": "AcOH [acetic acid]", "note": "N–H* + TiCl₄ → N–TiCl₃* + HCl.", "r²SCAN+rVV10": -0.15, "rev-vdW-DF2": 0.1, "optB88-vdW": -0.13, "HSE06-D3(BJ)": -0.2, "ωB97M-V": -0.12}, {"member": "Hacac [acetylacetone (enol)]", "note": "N–H* + TiCl₄ → N–TiCl₃* + HCl.", "r²SCAN+rVV10": 0.89, "rev-vdW-DF2": 1.19, "optB88-vdW": 0.92, "HSE06-D3(BJ)": 0.93, "ωB97M-V": 0.77}], "agreement": {"margin": 0.1, "all methods": {"on_each_member's_sign": {"agree": 1, "disagree": 0, "too_close_to_tell": 1}, "on_each_pair's_order": {"agree": 1, "disagree": 0}}, "rev-vdW-DF2 against r²SCAN+rVV10": {"on_each_member's_sign": {"agree": 1, "disagree": 0, "too_close_to_tell": 1}, "on_each_pair's_order": {"agree": 1, "disagree": 0}, "mean_difference": 0.275, "mean_absolute_difference_as_percent_of_the_mean_size": 52.9, "mean_absolute_difference_in_changes_between_members_as_percent_of_their_mean_size": 4.8}, "optB88-vdW against r²SCAN+rVV10": {"on_each_member's_sign": {"agree": 2, "disagree": 0}, "on_each_pair's_order": {"agree": 1, "disagree": 0}, "mean_difference": 0.025, "mean_absolute_difference_as_percent_of_the_mean_size": 4.8, "mean_absolute_difference_in_changes_between_members_as_percent_of_their_mean_size": 1.0}, "HSE06-D3(BJ) against r²SCAN+rVV10": {"on_each_member's_sign": {"agree": 2, "disagree": 0}, "on_each_pair's_order": {"agree": 1, "disagree": 0}, "mean_difference": -0.005, "mean_absolute_difference_as_percent_of_the_mean_size": 8.7, "mean_absolute_difference_in_changes_between_members_as_percent_of_their_mean_size": 8.7}, "ωB97M-V against r²SCAN+rVV10": {"on_each_member's_sign": {"agree": 2, "disagree": 0}, "on_each_pair's_order": {"agree": 1, "disagree": 0}, "mean_difference": -0.045, "mean_absolute_difference_as_percent_of_the_mean_size": 14.4, "mean_absolute_difference_in_changes_between_members_as_percent_of_their_mean_size": 14.4}}}]}